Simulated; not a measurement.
{"property": "how strain changes a point defect's energies", "host": "wurtzite ZnO", "formula": "ZnO", "defect": "Cu on a site of Zn paired with Si on a site of Zn", "symbol": "Cu_Zn–Si_Zn", "method": "Plane-wave PAW DFT, in a supercell of 300 sites with one k-point at Γ, Gaussian smearing of 0.01 eV and no symmetry, at 0 K and without vibrations, dispersion or spin–orbit coupling. Each charge starts from its own lowest site, structure and spin, which a search of many sites, rebonded shapes and random moves had found in r²SCAN and HSE06, without strain and with an older build. HSE06 relaxed the atoms to 0.005 eV/Å without strain, and to 0.01 at each strain of the series. DD-r²SCAN, r²SCAN and HSEsol each moved the atoms again, without strain. Each method has its own lattice and elastic constants, and its cutoff's middle is 510 eV in HSE06, 570 eV in DD-r²SCAN, 570 eV in r²SCAN and 570 eV in HSEsol. DD-r²SCAN is a dielectric-dependent global hybrid on r²SCAN, whose 23.1% of exact exchange is the inverse of r²SCAN's optical permittivity. Each relaxed cell was searched for lower electronic states, with an open shell's net spin held. A strained one starts from the unstrained structure and magnetic order, so another form may come lower under strain. Dipoles come from the stress less the perfect supercell's, averaged over the defect's own symmetry. Charged formation energies have Kumagai and Oba's correction, with r²SCAN's static permittivity and its slope in the strain. Their dipoles take the band edge's own slope, in place of the program's estimated offset.", "known_error": "Against measurements, and as a share of their mean size, HSE06 missed the volumes of 12 dopants in Si, Ge, GaAs and diamond by 20% on average, the pressure shifts of 16 levels in Si, Ge, GaAs and InP by 19%, and the traceless dipoles of 6 defects in Si and diamond by 26%, with every clear sign right. Most of those levels' shifts are largely the band's own. No other host was checked, and so no oxide or nitride.", "definitions": "Strain and stress are positive in tension. The conventional cell's a lies along x and its b in the plane of x and y, and tensors are listed as xx, yy, zz, yz, xz and xy. The elastic dipole is minus the formation energy's slope in the strain, with the atoms' chemical potentials fixed. The relaxation volume is that energy's slope in the pressure, where 1 Å³ is 6.24 meV/GPa. It's the crystal's change of volume at a fixed number of sites. An atom's listed neighbours are only its nearest, and may leave out bonds that are over about a tenth longer. A charged defect's values depend on where its electrons go, and have the Fermi level tied to the valence band's top unless they name the conduction band. Where a strain splits either edge, dipoles and slopes take its mean, while the series takes the highest valence state and the lowest conduction one. Under biaxial strain the crystal is a film on the named plane with a free face, and under uniaxial stress a bar along the named direction with free sides, both by linear elasticity. Planes or directions that are alike in HSE06 are listed apart where another method tells them apart. They may be alike only by chance. Otherwise that method's state has less symmetry, or a slight distortion was averaged away in HSE06, and then which of them is singled out is arbitrary. Slopes are for the printed orientation under each equivalent plane or direction. The series takes at each sign the one that lowers the energy most, as if the defect could turn. Each charge is oriented and turned by itself, so the difference of two charges' printed slopes needn't be a level's. The values hold only for the printed form and its copies under the host's symmetry. Any form on an unlike site or along an unlike bond (basal instead of along c, or the reverse) wasn't strained, though it can lie close in energy and have slopes of the other sign.", "notes": ["In HSE06 the program doubted the state or energy of the charge +2 (changed_orbitals).", "At a biaxial strain of -2% in HSE06, the charge +2 may have changed its form, as an atom moved 0.17 Å and its energy is 47 meV lower than the stresses account for.", "r²SCAN has no value for the charge +1, since its spin was shared out differently."], "host_crystal": {"space_group": "P6_3mc", "a_b_c_Å": {"HSE06": [3.249, 3.249, 5.221], "DD-r²SCAN": [3.226, 3.226, 5.176], "r²SCAN": [3.236, 3.236, 5.211], "HSEsol": [3.215, 3.215, 5.167]}, "volume_per_atom_Å3": {"HSE06": 11.94, "DD-r²SCAN": 11.66, "r²SCAN": 11.81, "HSEsol": 11.57}, "bulk_modulus_GPa": {"HSE06": 145, "DD-r²SCAN": 158, "r²SCAN": 150, "HSEsol": 158}, "elastic_constants_in_HSE06_GPa": {"C11": 213, "C12": 121, "C13": 105, "C33": 219, "C44": 43, "C66": 46}, "band_gap_eV": {"HSE06": 2.52, "DD-r²SCAN": 3.41, "r²SCAN": 1.26, "HSEsol": 2.48}, "gap_under_pressure_meV_per_GPa": {"HSE06": 16.1, "DD-r²SCAN": 15.4, "r²SCAN": 10.3, "HSEsol": 14.6}, "dipole_to_add_per_unit_charge_for_the_conduction_band_in_HSE06_eV": [1.6, 1.6, 3.6, 0.0, 0.0, 0.0]}, "states": [{"charge": 2, "net_spin_μB": 1, "structure_in_HSE06": {"point_group_within_0.04_Å": "1", "in_words": "One Si has 4 O at 1.64 to 1.67 Å, and lies on a site of Zn, which in the perfect crystal has 4 neighbours at a mean 1.98 Å. One Cu has 3 O at 1.88 to 1.91 Å, and lies 0.35 Å from a site of Zn, which in the perfect crystal has 4 neighbours at a mean 1.98 Å. The host's other largest moves are O by 0.36 Å, O by 0.33 Å and O by 0.32 Å. The largest moments, in μB, are 0.76 on Cu.", "nearest_atoms_Å": ["Si 1.79 -0.09 -0.01", "Cu -1.79 0.09 0.01", "O 0.49 -0.91 -0.57", "O 1.77 -0.08 1.66", "O 3.17 -0.85 -0.53", "O 1.78 1.49 -0.54", "O -3.13 -1.07 -0.61", "O -1.45 1.84 -0.61", "O -1.52 -0.05 1.89"]}, "Bader_charges_and_volumes_in_HSE06": "Si +3.27 e and 3.0 Å³; Cu +1.20 e and 11.4 Å³; the perfect host's O -1.31 e and 13.4 Å³; the perfect host's Zn +1.31 e and 10.4 Å³", "elastic_dipole_eV": {"HSE06": [3.6, 2.9, -2.0, 0.3, -0.6, 0.7], "DD-r²SCAN": [3.1, 2.7, -2.0, 0.3, -0.5, 0.8], "r²SCAN": [4.1, 3.3, -1.3, 0.5, -0.6, 0.8], "HSEsol": [3.3, 2.9, -2.1, 0.3, -0.6, 0.8]}, "relaxation_volume_Å3": {"HSE06": 1.5, "DD-r²SCAN": 1.1, "r²SCAN": 2.1, "HSEsol": 1.3}, "relaxation_volume_with_the_Fermi_level_at_the_conduction_band_Å3": {"HSE06": 6.7, "DD-r²SCAN": 6.1, "r²SCAN": 5.4, "HSEsol": 6.0}, "slopes_of_the_formation_energy": {"meV_per_%_of_biaxial_strain": {"(0 0 1)": {"HSE06": -85, "DD-r²SCAN": -78, "r²SCAN": -87, "HSEsol": -84}}, "meV_per_%_of_strain_under_uniaxial_stress": {"[1 0 0]": {"HSE06": -29, "DD-r²SCAN": -24, "r²SCAN": -28, "HSEsol": -26}, "[1 1 0]": {"HSE06": -30, "DD-r²SCAN": -30, "r²SCAN": -30, "HSEsol": -32}, "[0 1 0]": {"HSE06": -12, "DD-r²SCAN": -10, "r²SCAN": -10, "HSEsol": -11}}}}, {"charge": 1, "net_spin_μB": 0, "structure_in_HSE06": {"point_group_within_0.1_Å": "1", "in_words": "One Si has 4 O at 1.62 to 1.67 Å, and lies on a site of Zn, which in the perfect crystal has 4 neighbours at a mean 1.98 Å. One Cu has 2 O at 1.90 to 1.93 Å, 1 O at 2.21 Å and 1 Zn at 2.73 Å, and lies 0.55 Å from a site of Zn, which in the perfect crystal has 4 neighbours at a mean 1.98 Å. The host's other largest moves are O by 0.43 Å, O by 0.34 Å and O by 0.32 Å.", "nearest_atoms_Å": ["Si 1.88 0.03 -0.15", "Cu -1.88 -0.03 0.15", "O 0.63 -0.83 -0.73", "O 1.87 0.04 1.52", "O 3.29 -0.72 -0.66", "O 1.86 1.60 -0.67", "O -3.18 -0.95 -0.89", "O -1.37 0.10 2.00", "O -1.44 1.93 -0.77", "Zn -3.05 -0.87 2.46"]}, "Bader_charges_and_volumes_in_HSE06": "Si +3.28 e and 3.0 Å³; Cu +0.66 e and 13.8 Å³", "elastic_dipole_eV": {"HSE06": [2.5, -0.6, -0.2, 0.6, 0.3, -0.3], "DD-r²SCAN": [1.8, -1.0, -0.5, 0.6, 0.4, -0.2], "HSEsol": [2.0, -0.9, -0.4, 0.7, 0.3, -0.3]}, "relaxation_volume_Å3": {"HSE06": 0.6, "DD-r²SCAN": 0.1, "HSEsol": 0.2}, "relaxation_volume_with_the_Fermi_level_at_the_conduction_band_Å3": {"HSE06": 3.2, "DD-r²SCAN": 2.6, "HSEsol": 2.5}, "slopes_of_the_formation_energy": {"meV_per_%_of_biaxial_strain": {"(0 0 1)": {"HSE06": -21, "DD-r²SCAN": -13, "HSEsol": -14}}, "meV_per_%_of_strain_under_uniaxial_stress": {"[1 0 0]": {"HSE06": -28, "DD-r²SCAN": -24, "HSEsol": -25}, "[1 1 0]": {"HSE06": 9, "DD-r²SCAN": 10, "HSEsol": 10}, "[0 1 0]": {"HSE06": 1, "DD-r²SCAN": 4, "HSEsol": 3}}}}], "levels": [{"transition": "(+2/+1)", "above_the_valence_band_eV": {"HSE06": 1.85, "DD-r²SCAN": 2.46, "HSEsol": 1.75}, "growth_of_its_distance_from_the_valence_band_meV_per_GPa": {"HSE06": -6, "DD-r²SCAN": -7, "HSEsol": -7}, "growth_of_its_distance_from_the_conduction_band_meV_per_GPa": {"HSE06": 22, "DD-r²SCAN": 22, "HSEsol": 21}}], "agreement_of_the_methods": "Each of the defect's volumes and slopes has 3 to 4 methods. Of the 12 that aren't close to zero, they agree on every sign, and their range is a median 17% of the largest size. They agree on the order of the charges' volumes.", "series_in_HSE06": {"hydrostatic_pressure": {"volume_change_%": [-1.5, 0.0, 1.5], "pressure_GPa": [2.25, 0.0, -2.1], "band_gap_eV": [2.559, 2.524, 2.489], "charge_+2": {"change_in_formation_energy_meV": [17, 0, -23], "the_same_at_the_conduction_band_meV": [87, 0, -93], "mean_distance_from_Si_to_its_4_nearest_O_Å": [1.654, 1.658, 1.661], "mean_distance_from_Cu_to_its_3_nearest_O_Å": [1.885, 1.89, 1.895]}, "charge_+1": {"change_in_formation_energy_meV": [4, 0, -13], "the_same_at_the_conduction_band_meV": [39, 0, -48], "mean_distance_from_Si_to_its_4_nearest_O_Å": [1.653, 1.656, 1.66], "mean_distance_from_Cu_to_its_2_nearest_O_Å": [1.914, 1.915, 1.915]}, "(+2/+1)_above_the_valence_band_eV": [1.837, 1.849, 1.86]}, "biaxial_strain_on_(0 0 1)": {"strain_%": [-2.0, -1.0, 0.0, 1.0, 2.0], "stress_GPa": [-4.88, -2.39, 0.0, 2.27, 4.43], "volume_change_per_unit_strain": 1.04, "band_gap_eV": [2.508, 2.519, 2.524, 2.523, 2.516], "rise_of_the_valence_top_beyond_its_mean_slope_meV": [2, 1, 0, 1, 3], "charge_+2": {"change_in_formation_energy_meV": [78, 82, 0, -92, -195], "the_same_at_the_conduction_band_meV": [46, 72, 0, -94, -211], "mean_distance_from_Si_to_its_4_nearest_O_Å": [1.653, 1.656, 1.658, 1.66, 1.662], "mean_distance_from_Cu_to_its_3_nearest_O_Å": [1.887, 1.89, 1.89, 1.891, 1.892]}, "charge_+1": {"change_in_formation_energy_meV": [15, 15, 0, -29, -74], "the_same_at_the_conduction_band_meV": [-1, 10, 0, -30, -82], "mean_distance_from_Si_to_its_4_nearest_O_Å": [1.651, 1.654, 1.656, 1.659, 1.661], "mean_distance_from_Cu_to_its_2_nearest_O_Å": [1.912, 1.914, 1.915, 1.917, 1.914]}, "(+2/+1)_above_the_valence_band_eV": [1.786, 1.782, 1.849, 1.912, 1.97]}, "uniaxial_stress_along_[1 0 0]_unless_another_is_named": {"strain_%": [-1.0, 0.0, 1.0], "stress_GPa": [-1.33, 0.0, 1.3], "volume_change_per_unit_strain": 0.29, "band_gap_eV": [2.506, 2.524, 2.507], "rise_of_the_valence_top_beyond_its_mean_slope_meV": [17, 0, 16], "charge_+2": {"direction": ["[0 1 0]", null, "[1 1 0]"], "change_in_formation_energy_meV": [46, 0, 2], "the_same_at_the_conduction_band_meV": [10, 0, -32], "mean_distance_from_Si_to_its_4_nearest_O_Å": [1.657, 1.658, 1.659], "mean_distance_from_Cu_to_its_3_nearest_O_Å": [1.889, 1.89, 1.892]}, "charge_+1": {"direction": ["[1 1 0]", null, "[1 0 0]"], "change_in_formation_energy_meV": [7, 0, -14], "the_same_at_the_conduction_band_meV": [-11, 0, -31], "mean_distance_from_Si_to_its_4_nearest_O_Å": [1.655, 1.656, 1.657], "mean_distance_from_Cu_to_its_2_nearest_O_Å": [1.912, 1.915, 1.911]}, "(+2/+1)_above_the_valence_band_eV": [1.811, 1.849, 1.833]}}, "run_times": ["HSE06 relaxation and search for lower states of the perfect supercell, in the DFT code (300 atoms): 42 s on one H200.", "HSE06 relaxation and search for lower states, in the DFT code, 3 runs (300 atoms): 59 to 121 s each on one H100.", "HSE06 relaxations and searches for lower states under strain of the perfect supercell, in the DFT code, 5 runs (300 atoms): 83 to 149 s each on one H200.", "HSE06 relaxations and searches for lower states under strain, in the DFT code, 2 runs (300 atoms): 413 to 553 s each on one H100.", "DD-r²SCAN relaxation and search for lower states of the perfect supercell, in the DFT code (300 atoms): 66 s on one H200.", "DD-r²SCAN relaxation and search for lower states, in the DFT code, 2 runs (300 atoms): 90 to 124 s each on one H100.", "r²SCAN relaxation and search for lower states of the perfect supercell, in the DFT code (300 atoms): 86 s on 32 vCPUs (AMD EPYC).", "r²SCAN relaxation and search for lower states, in the DFT code, 2 runs (300 atoms): 265 to 1,176 s each on 32 vCPUs (AMD EPYC, Intel Xeon).", "HSEsol relaxation and search for lower states of the perfect supercell, in the DFT code (300 atoms): 69 s on one H100.", "HSEsol relaxation and search for lower states, in the DFT code, 2 runs (300 atoms): 79 to 93 s each on one H100."]}